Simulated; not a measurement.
{"reaction": "TaCp(CO)4 + HI → TaI(CO)4 + CpH", "what": "Protolysis in the gas: the I of HI takes the place of Cp on Ta, and that leaves with its H.", "abbreviations": {"CpH": "cyclopentadiene, C5H6", "Cp": "cyclopentadienyl, C5H5"}, "about": "One reaction of two uncharged molecules in the gas. The first is a precursor for atomic layer or chemical vapour deposition, a fragment of one or the product of its earlier exchanges, and the other a co-reactant, etchant, by-product or radical that it may meet. Such reactions run where doses overlap, and are only analogues of those on a surface. The reaction was listed by rule, so the same pair may react faster in another way, and its molecules may never have been made. Each is taken as a monomer, though some, such as BH3 and many of Al's, dimerise. Formulas show which atoms are joined, and no multiple bonds.", "method": {"program": "PySCF 2.15.1, in Gaussian basis sets with density fitting. Elements beyond Kr have scalar-relativistic core potentials, and lighter ones no relativity.", "search": "The learned potential OrbMol-v2 searched each molecule's shapes, conformers and spins. It sought the path from random guesses with the bonds half made, and by drawing the free molecules together, and followed each saddle down on both sides. Isomers of one complex are taken to interconvert freely.", "structures": "The lowest few forms of each molecule and the lowest path's saddles were relaxed in ωB97X-D3(BJ), in def2-TZVP with def2-SVP on C and H. So were that path's intermediates, and the reactants' complex and the deepest one where the potential binds them by over 34 kJ/mol, in one whole spin. That functional also gave the harmonic vibrations (by finite differences), the dipoles, the Mayer bond orders and the Hirshfeld charges, whose free atoms are spherical, spin-restricted Hartree–Fock ones.", "energies": "Single points on those structures in def2-TZVPD, with no counterpoise correction. ωB97M-V is the main method, and each molecule has the spin that is lowest in it. Open shells are unrestricted, and so is a singlet saddle, pair's complex or molecule with a partly filled d shell, where ωB97X-D3(BJ) finds that lower. Those states were tested for stability only in that functional, from which the others start. The d⁰ molecules of Cr, Ru and Os were tested too, unless a doubt says otherwise, but are taken as open shells only where all four functionals prefer that by 8 kJ/mol or more, since exact exchange favours it. Other singlet molecules are restricted and untested. r²SCAN has no exact exchange, and usually puts barriers too low. Spin–orbit coupling is left out, but for the levels of free O, OH and halogen atoms, which are from separate first-order PBE0 runs in our DFT code.", "thermal_terms": "Ideal gases at 1 bar, of rigid rotors with unscaled harmonic vibrations, each in one conformer. The entropy of modes under about 100 cm⁻¹ is damped by Grimme's formula. All the methods share these terms."}, "known_errors": ["Against measurements on small molecules, ωB97M-V missed three of our five marks. Its reaction enthalpies are off by 7 kJ/mol on average (8%) in 27 cases with no transition metal, which passed, and by 20 (24%) in 14 with one, which missed. Its 16 rates of abstraction are off threefold on average, which passed. Its 12 other rates are off twentyfold, and their changes between like cases by 106%, which missed. The worst are its only two of transition metals: Ti(NMe2)4 with NH3 is ten million times too slow, for no known reason, and Fe(CO)4 with H2, which changes spin, 20,000 times too fast. Its 20 activation energies are off by 7 kJ/mol (42%), which missed. In that order CCSD(T), which lacks that Ti case, is off by 6%, 16%, elevenfold, eightfold and 21%. Four more cases have no calculated rate. Nearly all the rates are of silanes and germanes, and none is of Mo, W, Ru, Rh or Ir, nor of an exchange between centres, a silylation, an addition to an oxo or a transfer of O.", "In 47 random cases with a rate, most of them small, a separate search from other random starts gave one over ten times higher in 1 (2%), by 300,000 times, and over ten times lower in 2.", "DFT refines only the potential's lowest saddle for a stage, unless that fails. "], "molecules": {"TaCp(CO)4": {"spin": "singlet", "reacting_bonds": ["Ta–C 2.39 Å, order 0.40; summed over that group's 5 donor atoms, 1.89"], "charges_e": ["Ta +0.17"], "dipole_D": 4.14, "symmetry_number": 1}, "HI": {"spin": "singlet", "reacting_bonds": ["H–I 1.61 Å, order 0.99"], "dipole_D": 0.51, "symmetry_number": 1}, "TaI(CO)4": {"spin": "singlet", "reacting_bonds": ["Ta–I 2.63 Å, order 1.16"], "charges_e": ["Ta +0.25"], "dipole_D": 0.62, "symmetry_number": 4}, "CpH": {"spin": "singlet", "reacting_bonds": ["H–C 1.11 Å, order 0.92"], "dipole_D": 0.49, "symmetry_number": 2}}, "reaction_enthalpy_at_298_K_kJ_mol": {"ωB97M-V": 98.5, "PW6B95-D3(BJ)": 99.6, "PBE0-D3(BJ)": 90.6, "r²SCAN-D4": 84.7, "range": "14.9 kJ/mol, 16% of their mean size", "signs": "agree"}, "of_which_zero_point_kJ_mol": 9.3, "reaction_entropy_at_298_K_J_mol_K": 21.7, "ωB97M-V_reaction_free_energy_at_1_bar_kJ_mol": {"100 °C": 90.3, "200 °C": 88.0, "300 °C": 85.9, "400 °C": 83.8}, "paths": [{"whole_spin": "singlet", "tries": 152, "path": "The lowest found, which DFT didn't confirm whole, so it has no rate. A lower one may exist.", "stages": [{"saddle_between": "the reactants' complex and an intermediate that of the reacting bonds has only the old Ta–C and the new H–C, by descents in DFT", "imaginary_mode_cm-1": "40i", "enthalpy_over_the_free_reactants_at_298_K_kJ_mol": {"ωB97M-V": 130.0, "PW6B95-D3(BJ)": 127.0, "PBE0-D3(BJ)": 121.7, "r²SCAN-D4": 120.6, "range": "9.4 kJ/mol, 8% of their mean size", "signs": "agree"}, "of_which_zero_point_kJ_mol": 5.7, "entropy_at_298_K_J_mol_K": -157.1, "parting": ["Ta–C 2.34 Å, order 0.30; summed over that group's 5 donor atoms, 1.91", "H–I 2.33 Å, order 0.34"], "forming": ["Ta–I 3.95 Å, order 0.16", "H–C 1.22 Å, order 0.59"], "other_bonds_between_the_two": ["Ta–H 2.17 Å, order 0.17"], "charge_on_the_first_reactants_atoms_e": 0.52, "structure_Å": "Ta 0.00 0.00 0.00; C 0.74 0.41 2.18; H 1.25 0.21 3.13; C 1.22 1.54 1.33; H 2.27 1.76 1.13; C 0.13 2.29 0.92; H 0.16 3.18 0.29; C -1.08 1.69 1.42; H -2.09 2.06 1.24; C -0.74 0.55 2.16; H -1.43 -0.08 2.71; C 1.64 -0.90 -1.11; O 2.44 -1.28 -1.81; C 0.06 0.95 -1.86; O 0.10 1.52 -2.85; C -0.47 -2.09 -0.05; O -0.78 -3.18 -0.08; C -1.91 -0.12 -0.82; O -2.98 -0.18 -1.23; I 2.63 -2.45 1.66; H 1.14 -0.65 1.73"}], "lowest_complexes_found": [{"what": "the products' complex", "enthalpy_over_the_free_reactants_at_298_K_kJ_mol": {"ωB97M-V": -14.8, "PW6B95-D3(BJ)": -8.7, "PBE0-D3(BJ)": -4.2, "r²SCAN-D4": 9.4, "range": "24.2 kJ/mol, 261% of their mean size", "signs": "differ"}, "entropy_at_298_K_J_mol_K": -153.3, "parting": ["Ta–C 2.29 Å, order 0.58; summed over that group's 5 donor atoms, 2.25", "H–I 4.85 Å, order 0.00"], "forming": ["Ta–I 2.80 Å, order 0.87", "H–C 1.10 Å, order 0.95"], "charge_on_the_first_reactants_atoms_e": 0.2}]}], "doubts": ["Some of these results are doubtful; see the notes after them."], "notes_on_the_results": {"doubts": ["In DFT the singlet path stops at an intermediate, and the rest of the way wasn't followed, so a higher saddle may have been missed."]}, "run_times": ["search over shapes, conformers and spins, with the learned potential OrbMol-v2, 4 runs (2 to 19 atoms): 7 to 161 s each on 4 vCPUs (AMD EPYC, Intel Xeon).", "ωB97X-D3(BJ) relaxations and vibrations, and single points in four functionals, in PySCF, 2 runs (10 to 19 atoms): 2,685 to 4,039 s each on 16 vCPUs (AMD EPYC).", "ωB97X-D3(BJ) relaxations and vibrations, and single points in four functionals, in PySCF, 2 runs (2 to 11 atoms): 11 to 154 s each on 4 vCPUs (AMD EPYC).", "search for a reaction's path, with the learned potential OrbMol-v2, 2 runs (21 atoms): 788 to 1,217 s each on 16 vCPUs (AMD EPYC).", "ωB97X-D3(BJ) saddle search and vibrations, and single points in four functionals, in PySCF (21 atoms): 11,492 s on 16 vCPUs (AMD EPYC).", "ωB97X-D3(BJ) relaxation of a complex, its vibrations, and single points in four functionals, in PySCF (21 atoms): 5,254 s on 16 vCPUs (AMD EPYC)."]}